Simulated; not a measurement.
{"series": "Adsorption of SiH2(NEt2)2 on rutile SnO₂(110)", "what_changes": "how the surface is ended", "about": "These values are gathered from the members' own records, and the series may have further members that aren't given here. A pair of members is compared in the methods that have both. The methods disagree on it if two put it in opposite orders, each by more than any stated margin, and it's otherwise too close to tell if one is within that margin. Signs are counted likewise. A percentage is null where the mean size is within the margin. Agreement between methods doesn't show that they're right.", "quantities": [{"quantity": "adsorption energy, in eV", "methods_and_checks": ["Plane-wave PAW DFT, with one adsorbate in a periodic slab's cell. A learned potential proposed the poses, r²SCAN+rVV10 relaxed the best, and the other functionals took its lowest structure, which they relaxed again on metals and left as it was elsewhere, so another form may be lower in them. Each value is for the lowest structure found in which the adsorbate stays whole, counted from the clean slab and the free adsorbate, and is negative for binding. A member that reacted in every start, or in effect in its lowest structure, is missing. Reactions weren't searched for and no barrier was calculated, so a member with no remark on a lower product may be only metastable too. Members can also differ in their cell, as each one's coverage shows, and unlike surfaces in their slab's thickness and in how fully they're ended."], "members": [{"member": "bare rutile SnO₂(110)", "note": "0.6 per nm²; H bonded to the surface's Sn at 1.92 Å; the search also met a lower product of a reaction, at -4.42 eV in r²SCAN+rVV10; that product may have a partly filled band, so its energy may depend more than usual on the coverage; its class is unchecked against measurements; its own record has a doubt", "r²SCAN+rVV10": -1.98, "rev-vdW-DF2": -1.64, "RPBE-D3": -1.49, "HSE06-D3": -2.04, "ωB97M-V": -1.95}, {"member": "fluorinated rutile SnO₂(110), with 4.7 terminal F and 4.7 bridging F per nm²", "note": "0.6 per nm²; no bond to the surface; on a denser k-mesh than usual; this state may have a partly filled band, so its energy may depend more than usual on the coverage; the search also met a lower product of a reaction, at -2.37 eV in r²SCAN+rVV10; that product may have a partly filled band, so its energy may depend more than usual on the coverage; its class is unchecked against measurements; its own record has a doubt", "r²SCAN+rVV10": -1.7, "rev-vdW-DF2": -1.97, "RPBE-D3": -1.91}, {"member": "hydroxylated rutile SnO₂(110), with 4.7 terminal OH and 4.7 bridging OH per nm²", "note": "0.6 per nm²; hydrogen-bonded; the search also met a lower product of a reaction, at -1.19 eV in r²SCAN+rVV10; its class is unchecked against measurements; its own record has a doubt", "r²SCAN+rVV10": -0.88, "rev-vdW-DF2": -0.77, "RPBE-D3": -0.8, "HSE06-D3": -0.92}], "agreement": {"margin": 0.05, "all methods": {"on_each_member's_sign": {"agree": 3, "disagree": 0}, "on_each_pair's_order": {"agree": 2, "disagree": 1}}, "rev-vdW-DF2 against r²SCAN+rVV10": {"on_each_member's_sign": {"agree": 3, "disagree": 0}, "on_each_pair's_order": {"agree": 2, "disagree": 1}, "mean_difference": 0.06, "mean_absolute_difference_as_percent_of_the_mean_size": 15.8, "mean_absolute_difference_in_changes_between_members_as_percent_of_their_mean_size": 55.5}, "RPBE-D3 against r²SCAN+rVV10": {"on_each_member's_sign": {"agree": 3, "disagree": 0}, "on_each_pair's_order": {"agree": 2, "disagree": 1}, "mean_difference": 0.12, "mean_absolute_difference_as_percent_of_the_mean_size": 17.1, "mean_absolute_difference_in_changes_between_members_as_percent_of_their_mean_size": 63.6}, "HSE06-D3 against r²SCAN+rVV10": {"on_each_member's_sign": {"agree": 2, "disagree": 0}, "on_each_pair's_order": {"agree": 1, "disagree": 0}, "mean_difference": -0.05, "mean_absolute_difference_as_percent_of_the_mean_size": 3.5, "mean_absolute_difference_in_changes_between_members_as_percent_of_their_mean_size": 1.8}}}]}